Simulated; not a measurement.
{"formula": "V10Ge6N", "space_group": "P-31m", "property": "plasma frequency and Fermi velocity", "method": {"name": "r²SCAN", "program": "The DFT code and BoltzTraP2 26.3.1", "known_error": "In our tests on 28 metals, its plasma frequencies missed the measured ones by 13% in the median and were mostly too high, most of all in the magnets Fe and FeSn, at 1.7 and 2.6 times the measured."}, "notes": ["BoltzTraP2 interpolated the bands from 138 irreducible k-points. The sums over the Fermi surface are at 300 K, without spin–orbit coupling. The plasma frequency is Drude's, unscreened. All electrons are taken to have one mean free path λ, which isn't calculated. Correlations that make electrons heavier are left out.", "These are the figures of the magnetic order that is given, and can change much with that order.", "The remaining notes are on the crystal's structure and ground state.", "r²SCAN can give a metal moments that are too large, or that the real one lacks, and can choose the wrong order."], "caution": "The crystal's structure or ground state is in some doubt; see the notes after the results.", "structure": {"cell": {"a": 7.306, "c": 4.895}, "sites": [["V", "2c", "1/3", "2/3", 0], ["V", "2d", "1/3", "2/3", 0.5], ["V", "6k", 0.2308, 0, 0.2392], ["Ge", "6k", 0.4007, 0, 0.7453], ["N", "1a", 0, 0, 0]], "relaxed_in": "r²SCAN", "starting_structure": "a guess, made by putting other elements into another crystal's structure, and relaxing or resizing it with learned potentials"}, "values": {"plasma_frequency_eV": 1.41, "rms_fermi_velocity_1e5_m_per_s": 1.2, "resistivity_times_mean_free_path_1e-16_ohm_m2": 33.1, "lowest_plasma_frequency_eV": 1.31, "highest_plasma_frequency_eV": 1.59, "resistivity_times_mean_free_path_along_best_axis_1e-16_ohm_m2": 25.4, "resistivity_times_mean_free_path_along_worst_axis_1e-16_ohm_m2": 38.9, "spin_polarisation_of_current_percent": -7}, "ground_state": {"method": "r²SCAN", "program": "dft", "energy_above_hull_meV_per_atom": 0, "magnetic_order": "ferrimagnetic", "kind_of_order_is_decided_in_this_method": false}, "notes_on_the_results": {"notes": ["The plasma frequency is 1.31 eV in the ab plane and 1.59 along c, with a root mean square of 1.41.", "The resistivity times λ is 38.9 × 10⁻¹⁶ Ω m² in the ab plane and 25.4 along c, with a harmonic mean of 33.1.", "The mean plasma frequency is 0.96 eV for the majority spin and 1.03 eV for the minority spin, which add in squares. In these sums the two spins have 0.30 and 0.40 states per eV and atom, with root-mean-square velocities of 1.26 and 1.16 × 10⁵ m/s. With one relaxation time, the current's spin polarisation is 7%, in favour of the minority spin.", "The remaining notes are on the crystal's structure and ground state.", "The magnetic order is undecided, since the lowest states are too close to rank with confidence.", "In its magnetic order, a distortion shifts atoms by up to 0.02 Å, which is averaged out in the structure that is given."]}, "run_times": {"this_property": ["r²SCAN single point with band energies, 3 runs (17 atoms, 490 k-points, spin-polarised): from 53 s (bands at 64 k-points) to 2.2 min (bands at 320 k-points) on 16 vCPUs (AMD EPYC), summing to 4.3 min.", "BoltzTraP2, band interpolation and Boltzmann transport, 2 runs (17 atoms, 19 bands): 5 s (64 irreducible k-points) and 5 s (138 irreducible k-points) on 4 vCPUs (AMD EPYC).", "Together these used 70 vCPU-minutes."]}}